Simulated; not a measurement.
{"series": "Thermal ALD from Rh(C2H4)2(acac) and N2H4", "what_changes": "the film or its face", "about": "These values are gathered from the members' own records, and the series may have further members that aren't given here. A pair of members is compared in the methods that have both. The methods disagree on it if two put it in opposite orders, each by more than any stated margin, and it's otherwise too close to tell if one is within that margin. Signs are counted likewise. A percentage is null where the mean size is within the margin. Agreement between methods doesn't show that they're right.", "quantities": [{"quantity": "the lowest temperature at which the film grows, limited or not, in K", "methods_and_checks": ["Our own mean-field simulations of thermal ALD on one face of the film, every 25 °C from 50 to 650 °C, with rate constants from plane-wave DFT: rev-vdW-DF2's structures and vibrations, and each functional's single points. Doses are 10 Pa of the precursor for 2 s and 100 Pa of each co-reactant for 10 s. optB88-vdW is close kin to rev-vdW-DF2, and RPBE has no dispersion, which can give a molecule a false barrier to landing. The model has only the film's own surface and buries free carbon only where a quantity says so, so it can miss the decomposition that ends a real window. It assumes that by-products never return, so that an uphill cycle can run, that a dose of Si or B limits itself, and that just one layer of a compound film can react in a cycle, and mixes freely. It also assumes that H and a co-reactant's own species don't crowd the precursor's, though in DFT's layers they do. Many windows rest on that, so a note gives rev-vdW-DF2's value with shared crowding where it differs. Each cycle has its own list of steps, whose choice can change a carbon-bearing precursor's growth hundreds of times, and decide whether there is any. A full layer can jam, since a step's products need their whole size in it, which can give a false lack of growth. Growth can be very sensitive to those sizes: making one residue 7% smaller cut one cycle's a hundredfold, and giving fragments that differ only in H their own sizes, in place of one, moved some onsets by over 200 K, in several functionals alike. Growth counts as the film's where it's near its composition, the precursor doesn't go on depositing with its residues, and no one foreign solid stays favoured, with over one atom a nm² of its foreign elements on the face, through all the doses (in unlimited growth, the precursor's) of the last cycle, or of most of the last ones where they swing. One usually is after some dose, so a real film may be impure. Growth doesn't count as self-limited where a longer dose of the precursor, or of a co-reactant with Al or Zn, was found to raise the deposit steeply, to several layers. All four functionals put every checked deposition from a halide, a carbonyl or RuO4 too far uphill, by about half of its enthalpy's mean size, so a lack of growth, or etching, may be false even where they agree. This model missed our pass mark against published processes (70% of each outcome right, and temperatures within 50 K, better than guessing their median and 75% in order). So did an earlier version, whose cases guided its changes. It ran at its own doses, on flat faces, and is fitted to no case, but wasn't built blind to any. Growth counted, self-limited or not, at any temperature that the paper tried, unless one foreign solid stayed favoured. The figures are rev-vdW-DF2's. Its new cases are too few for a pass. Of 6 processes that grew the metal, it grew it in 3, but all of those are just old cases with one more dose. In 6 that grew an oxide or a nitride, it grew no metal, but nothing else either. For 7 precursors, its temperatures of decomposition were a mean 219 K from the published ones (42% of the absolute temperature; +162 K with its sign), or 120 K (23%; +40 K) if their carbon can become graphite, against 85 K for guessing their median. Many of the published ones are only upper bounds, and one is disputed. On the old cases, which are no test of the changes, it grew the metal in 19 of the 24 that did (RPBE in 4, and rev-vdW-DF2 in 2 if every adsorbate crowds every other), and wrongly in 3 of the 11 that didn't. It was off by 78 K (16%; +58 K) in 18 lowest reported temperatures of growth, against 47 K for guessing, and by 267 K (50%; +255 K) in 8 of decomposition, or 126 K (24%; +37 K) with graphite, against 86 K. Temperatures outside 50 to 650 °C count as those ends, and without graphite 9 of the 15 precursors didn't decompose below 650 °C. Most of the processes that grew the metal burn the ligands of Ru, Rh or Ir, and none confirms the model's growth from a chloride, or of a silicide or an aluminide. The model also missed our pass mark on published processes for Co, Cu, Ni, Pt, W and four nitrides, with no silicide or aluminide among them. They were listed beforehand, but the model was then changed after runs on closely related cycles, and a few weren't calculated. In rev-vdW-DF2 it grew the metal in 13 of 15 that did (7 if every adsorbate crowds every other, and 4 in RPBE), though two of those were only a Cu precursor's own decomposition. The count stayed at 13 until more of nitrogen's steps were added, which made it 14, but that came after these results had been seen, so the gain is no test. It grew the metal in just 2 of 12 more that had been set aside as poorer tests. It grew a conducting nitride in 2 of 10 that did, and only from 450 °C. Of 28 that gave an oxide, another nitride or nothing, it wrongly grew the conductor in 11 (4 with that crowding), and nothing in 14. With O₂ or O₃ as the only co-reactant, all 12 processes of Co, Cu, Ni and W really gave oxides, but it gave the metal in 7. It was off by a mean 122 K (23% of the absolute temperature; +89 K with its sign) in 11 lowest reported temperatures of growth, most of all on the nitrides, against 79 K for guessing their median. In 11 temperatures of decomposition, many only bounds and none on Cu or Ni, it was off by 264 K (51%; +264 K), or 135 K (26%; +84 K) with graphite, against 66 K. Those figures count as 650 °C the 2 that didn't grow below that, and the 7 that didn't decompose (1 with graphite)."], "members": [{"member": "Rh(100)", "note": "None up to 923 K in RPBE. With shared crowding, 748 K. The cycles already deposit from 648 K in optB88-vdW (solid C), and only the favouring of that solid keeps this from counting. How much of it would form wasn't calculated. At 400 °C rev-vdW-DF2 favours solid C after Rh(C2H4)2(acac), by 0.66 eV an atom. The model keeps such atoms on top, for another dose to remove, so a real film may be less pure, or that solid. The precursor's carbon has no sink in the model's main runs, so any that stays shuts the face, and limits the growth by assumption. A lack of deposition by the precursor alone, or a window's upper end, is therefore no sign that it's stable. In the other limit, if its carbon can also become graphite with no barrier, which may be too easy, the precursor alone first goes on depositing at 175 °C in rev-vdW-DF2. Only bare C atoms and chains become graphite, so any other fragments can jam the face, and delay that by over 100 K.", "rev-vdW-DF2": 648.0, "r²SCAN+rVV10": 698.0, "optB88-vdW": 698.0}, {"member": "Rh(111)", "note": "None up to 923 K in RPBE. With shared crowding, 598 K. The cycles already deposit from 473 K in rev-vdW-DF2 (solid C), 523 K in r²SCAN+rVV10 (solid C) and 473 K in optB88-vdW (solid C), and only the favouring of that solid keeps this from counting. How much of it would form wasn't calculated. At 325 °C rev-vdW-DF2 favours solid C after Rh(C2H4)2(acac), by 1.04 eV an atom. The model keeps such atoms on top, for another dose to remove, so a real film may be less pure, or that solid. The precursor's carbon has no sink in the model's main runs, so any that stays shuts the face, and limits the growth by assumption. A lack of deposition by the precursor alone, or a window's upper end, is therefore no sign that it's stable. In the other limit, if its carbon can also become graphite with no barrier, which may be too easy, the precursor alone first goes on depositing at 150 °C in rev-vdW-DF2. Only bare C atoms and chains become graphite, so any other fragments can jam the face, and delay that by over 100 K.", "rev-vdW-DF2": 498.0, "r²SCAN+rVV10": 548.0, "optB88-vdW": 498.0}, {"member": "Rh(211)", "note": "None up to 923 K in RPBE. With shared crowding, 648 K. The cycles already deposit from 398 K in rev-vdW-DF2 (solid C), 423 K in r²SCAN+rVV10 (solid C) and 398 K in optB88-vdW (solid C), and only the favouring of that solid keeps this from counting. How much of it would form wasn't calculated. At 350 °C rev-vdW-DF2 favours solid C after Rh(C2H4)2(acac), by 0.83 eV an atom. The model keeps such atoms on top, for another dose to remove, so a real film may be less pure, or that solid. In the model all sites are alike, and each fragment and top has the best place that was found, so on this face every site can act as the step's edge, and the terraces have no paths of their own. The precursor's carbon has no sink in the model's main runs, so any that stays shuts the face, and limits the growth by assumption. A lack of deposition by the precursor alone, or a window's upper end, is therefore no sign that it's stable. In the other limit, if its carbon can also become graphite with no barrier, which may be too easy, the precursor alone first goes on depositing at 150 °C in rev-vdW-DF2. Only bare C atoms and chains become graphite, so any other fragments can jam the face, and delay that by over 100 K.", "rev-vdW-DF2": 523.0, "r²SCAN+rVV10": 548.0, "optB88-vdW": 498.0}], "agreement": {"margin": 25.0, "all methods": {"on_each_member's_sign": {"agree": 3, "disagree": 0}, "on_each_pair's_order": {"agree": 2, "disagree": 0, "too_close_to_tell": 1}}, "r²SCAN+rVV10 against rev-vdW-DF2": {"on_each_member's_sign": {"agree": 3, "disagree": 0}, "on_each_pair's_order": {"agree": 2, "disagree": 0, "too_close_to_tell": 1}, "mean_difference": 41.7, "mean_absolute_difference_as_percent_of_the_mean_size": 7.5, "mean_absolute_difference_in_changes_between_members_as_percent_of_their_mean_size": 16.7}, "optB88-vdW against rev-vdW-DF2": {"on_each_member's_sign": {"agree": 3, "disagree": 0}, "on_each_pair's_order": {"agree": 2, "disagree": 0, "too_close_to_tell": 1}, "mean_difference": 8.33, "mean_absolute_difference_as_percent_of_the_mean_size": 4.5, "mean_absolute_difference_in_changes_between_members_as_percent_of_their_mean_size": 50.0}}}, {"quantity": "the lowest temperature at which one dose of the precursor by itself leaves a C atom a nm² in broken ligands, in K", "methods_and_checks": ["Our own mean-field simulations of thermal ALD on one face of the film, every 25 °C from 50 to 650 °C, with rate constants from plane-wave DFT: rev-vdW-DF2's structures and vibrations, and each functional's single points. Doses are 10 Pa of the precursor for 2 s and 100 Pa of each co-reactant for 10 s. optB88-vdW is close kin to rev-vdW-DF2, and RPBE has no dispersion, which can give a molecule a false barrier to landing. The model has only the film's own surface and buries free carbon only where a quantity says so, so it can miss the decomposition that ends a real window. It assumes that by-products never return, so that an uphill cycle can run, that a dose of Si or B limits itself, and that just one layer of a compound film can react in a cycle, and mixes freely. It also assumes that H and a co-reactant's own species don't crowd the precursor's, though in DFT's layers they do. Many windows rest on that, so a note gives rev-vdW-DF2's value with shared crowding where it differs. Each cycle has its own list of steps, whose choice can change a carbon-bearing precursor's growth hundreds of times, and decide whether there is any. A full layer can jam, since a step's products need their whole size in it, which can give a false lack of growth. Growth can be very sensitive to those sizes: making one residue 7% smaller cut one cycle's a hundredfold, and giving fragments that differ only in H their own sizes, in place of one, moved some onsets by over 200 K, in several functionals alike. Growth counts as the film's where it's near its composition, the precursor doesn't go on depositing with its residues, and no one foreign solid stays favoured, with over one atom a nm² of its foreign elements on the face, through all the doses (in unlimited growth, the precursor's) of the last cycle, or of most of the last ones where they swing. One usually is after some dose, so a real film may be impure. Growth doesn't count as self-limited where a longer dose of the precursor, or of a co-reactant with Al or Zn, was found to raise the deposit steeply, to several layers. All four functionals put every checked deposition from a halide, a carbonyl or RuO4 too far uphill, by about half of its enthalpy's mean size, so a lack of growth, or etching, may be false even where they agree. This model missed our pass mark against published processes (70% of each outcome right, and temperatures within 50 K, better than guessing their median and 75% in order). So did an earlier version, whose cases guided its changes. It ran at its own doses, on flat faces, and is fitted to no case, but wasn't built blind to any. Growth counted, self-limited or not, at any temperature that the paper tried, unless one foreign solid stayed favoured. The figures are rev-vdW-DF2's. Its new cases are too few for a pass. Of 6 processes that grew the metal, it grew it in 3, but all of those are just old cases with one more dose. In 6 that grew an oxide or a nitride, it grew no metal, but nothing else either. For 7 precursors, its temperatures of decomposition were a mean 219 K from the published ones (42% of the absolute temperature; +162 K with its sign), or 120 K (23%; +40 K) if their carbon can become graphite, against 85 K for guessing their median. Many of the published ones are only upper bounds, and one is disputed. On the old cases, which are no test of the changes, it grew the metal in 19 of the 24 that did (RPBE in 4, and rev-vdW-DF2 in 2 if every adsorbate crowds every other), and wrongly in 3 of the 11 that didn't. It was off by 78 K (16%; +58 K) in 18 lowest reported temperatures of growth, against 47 K for guessing, and by 267 K (50%; +255 K) in 8 of decomposition, or 126 K (24%; +37 K) with graphite, against 86 K. Temperatures outside 50 to 650 °C count as those ends, and without graphite 9 of the 15 precursors didn't decompose below 650 °C. Most of the processes that grew the metal burn the ligands of Ru, Rh or Ir, and none confirms the model's growth from a chloride, or of a silicide or an aluminide. The model also missed our pass mark on published processes for Co, Cu, Ni, Pt, W and four nitrides, with no silicide or aluminide among them. They were listed beforehand, but the model was then changed after runs on closely related cycles, and a few weren't calculated. In rev-vdW-DF2 it grew the metal in 13 of 15 that did (7 if every adsorbate crowds every other, and 4 in RPBE), though two of those were only a Cu precursor's own decomposition. The count stayed at 13 until more of nitrogen's steps were added, which made it 14, but that came after these results had been seen, so the gain is no test. It grew the metal in just 2 of 12 more that had been set aside as poorer tests. It grew a conducting nitride in 2 of 10 that did, and only from 450 °C. Of 28 that gave an oxide, another nitride or nothing, it wrongly grew the conductor in 11 (4 with that crowding), and nothing in 14. With O₂ or O₃ as the only co-reactant, all 12 processes of Co, Cu, Ni and W really gave oxides, but it gave the metal in 7. It was off by a mean 122 K (23% of the absolute temperature; +89 K with its sign) in 11 lowest reported temperatures of growth, most of all on the nitrides, against 79 K for guessing their median. In 11 temperatures of decomposition, many only bounds and none on Cu or Ni, it was off by 264 K (51%; +264 K), or 135 K (26%; +84 K) with graphite, against 66 K. Those figures count as 650 °C the 2 that didn't grow below that, and the 7 that didn't decompose (1 with graphite)."], "members": [{"member": "Rh(100)", "note": "None up to 923 K in RPBE. Perhaps lower in rev-vdW-DF2, r²SCAN+rVV10 and optB88-vdW. The precursor's carbon has no sink in the model's main runs, so any that stays shuts the face, and limits the growth by assumption. A lack of deposition by the precursor alone, or a window's upper end, is therefore no sign that it's stable. In the other limit, if its carbon can also become graphite with no barrier, which may be too easy, the precursor alone first goes on depositing at 175 °C in rev-vdW-DF2. Only bare C atoms and chains become graphite, so any other fragments can jam the face, and delay that by over 100 K.", "rev-vdW-DF2": 323.0, "r²SCAN+rVV10": 323.0, "optB88-vdW": 323.0}, {"member": "Rh(111)", "note": "None up to 923 K in RPBE. Perhaps lower in rev-vdW-DF2, r²SCAN+rVV10 and optB88-vdW. The precursor's carbon has no sink in the model's main runs, so any that stays shuts the face, and limits the growth by assumption. A lack of deposition by the precursor alone, or a window's upper end, is therefore no sign that it's stable. In the other limit, if its carbon can also become graphite with no barrier, which may be too easy, the precursor alone first goes on depositing at 150 °C in rev-vdW-DF2. Only bare C atoms and chains become graphite, so any other fragments can jam the face, and delay that by over 100 K.", "rev-vdW-DF2": 323.0, "r²SCAN+rVV10": 323.0, "optB88-vdW": 323.0}, {"member": "Rh(211)", "note": "None up to 923 K in RPBE. Perhaps lower in rev-vdW-DF2, r²SCAN+rVV10 and optB88-vdW. In the model all sites are alike, and each fragment and top has the best place that was found, so on this face every site can act as the step's edge, and the terraces have no paths of their own. The precursor's carbon has no sink in the model's main runs, so any that stays shuts the face, and limits the growth by assumption. A lack of deposition by the precursor alone, or a window's upper end, is therefore no sign that it's stable. In the other limit, if its carbon can also become graphite with no barrier, which may be too easy, the precursor alone first goes on depositing at 150 °C in rev-vdW-DF2. Only bare C atoms and chains become graphite, so any other fragments can jam the face, and delay that by over 100 K.", "rev-vdW-DF2": 323.0, "r²SCAN+rVV10": 323.0, "optB88-vdW": 323.0}], "agreement": {"margin": 25.0, "all methods": {"on_each_member's_sign": {"agree": 3, "disagree": 0}, "on_each_pair's_order": {"agree": 0, "disagree": 0, "too_close_to_tell": 3}}, "r²SCAN+rVV10 against rev-vdW-DF2": {"on_each_member's_sign": {"agree": 3, "disagree": 0}, "on_each_pair's_order": {"agree": 0, "disagree": 0, "too_close_to_tell": 3}, "mean_difference": 0.0, "mean_absolute_difference_as_percent_of_the_mean_size": 0.0, "mean_absolute_difference_in_changes_between_members_as_percent_of_their_mean_size": null}, "optB88-vdW against rev-vdW-DF2": {"on_each_member's_sign": {"agree": 3, "disagree": 0}, "on_each_pair's_order": {"agree": 0, "disagree": 0, "too_close_to_tell": 3}, "mean_difference": 0.0, "mean_absolute_difference_as_percent_of_the_mean_size": 0.0, "mean_absolute_difference_in_changes_between_members_as_percent_of_their_mean_size": null}}}, {"quantity": "the lowest temperature at which the precursor by itself goes on depositing if its carbon can also become graphite with no barrier, in K", "methods_and_checks": ["Our own mean-field simulations of thermal ALD on one face of the film, every 25 °C from 50 to 650 °C, with rate constants from plane-wave DFT: rev-vdW-DF2's structures and vibrations, and each functional's single points. Doses are 10 Pa of the precursor for 2 s and 100 Pa of each co-reactant for 10 s. optB88-vdW is close kin to rev-vdW-DF2, and RPBE has no dispersion, which can give a molecule a false barrier to landing. The model has only the film's own surface and buries free carbon only where a quantity says so, so it can miss the decomposition that ends a real window. It assumes that by-products never return, so that an uphill cycle can run, that a dose of Si or B limits itself, and that just one layer of a compound film can react in a cycle, and mixes freely. It also assumes that H and a co-reactant's own species don't crowd the precursor's, though in DFT's layers they do. Many windows rest on that, so a note gives rev-vdW-DF2's value with shared crowding where it differs. Each cycle has its own list of steps, whose choice can change a carbon-bearing precursor's growth hundreds of times, and decide whether there is any. A full layer can jam, since a step's products need their whole size in it, which can give a false lack of growth. Growth can be very sensitive to those sizes: making one residue 7% smaller cut one cycle's a hundredfold, and giving fragments that differ only in H their own sizes, in place of one, moved some onsets by over 200 K, in several functionals alike. Growth counts as the film's where it's near its composition, the precursor doesn't go on depositing with its residues, and no one foreign solid stays favoured, with over one atom a nm² of its foreign elements on the face, through all the doses (in unlimited growth, the precursor's) of the last cycle, or of most of the last ones where they swing. One usually is after some dose, so a real film may be impure. Growth doesn't count as self-limited where a longer dose of the precursor, or of a co-reactant with Al or Zn, was found to raise the deposit steeply, to several layers. All four functionals put every checked deposition from a halide, a carbonyl or RuO4 too far uphill, by about half of its enthalpy's mean size, so a lack of growth, or etching, may be false even where they agree. This model missed our pass mark against published processes (70% of each outcome right, and temperatures within 50 K, better than guessing their median and 75% in order). So did an earlier version, whose cases guided its changes. It ran at its own doses, on flat faces, and is fitted to no case, but wasn't built blind to any. Growth counted, self-limited or not, at any temperature that the paper tried, unless one foreign solid stayed favoured. The figures are rev-vdW-DF2's. Its new cases are too few for a pass. Of 6 processes that grew the metal, it grew it in 3, but all of those are just old cases with one more dose. In 6 that grew an oxide or a nitride, it grew no metal, but nothing else either. For 7 precursors, its temperatures of decomposition were a mean 219 K from the published ones (42% of the absolute temperature; +162 K with its sign), or 120 K (23%; +40 K) if their carbon can become graphite, against 85 K for guessing their median. Many of the published ones are only upper bounds, and one is disputed. On the old cases, which are no test of the changes, it grew the metal in 19 of the 24 that did (RPBE in 4, and rev-vdW-DF2 in 2 if every adsorbate crowds every other), and wrongly in 3 of the 11 that didn't. It was off by 78 K (16%; +58 K) in 18 lowest reported temperatures of growth, against 47 K for guessing, and by 267 K (50%; +255 K) in 8 of decomposition, or 126 K (24%; +37 K) with graphite, against 86 K. Temperatures outside 50 to 650 °C count as those ends, and without graphite 9 of the 15 precursors didn't decompose below 650 °C. Most of the processes that grew the metal burn the ligands of Ru, Rh or Ir, and none confirms the model's growth from a chloride, or of a silicide or an aluminide. The model also missed our pass mark on published processes for Co, Cu, Ni, Pt, W and four nitrides, with no silicide or aluminide among them. They were listed beforehand, but the model was then changed after runs on closely related cycles, and a few weren't calculated. In rev-vdW-DF2 it grew the metal in 13 of 15 that did (7 if every adsorbate crowds every other, and 4 in RPBE), though two of those were only a Cu precursor's own decomposition. The count stayed at 13 until more of nitrogen's steps were added, which made it 14, but that came after these results had been seen, so the gain is no test. It grew the metal in just 2 of 12 more that had been set aside as poorer tests. It grew a conducting nitride in 2 of 10 that did, and only from 450 °C. Of 28 that gave an oxide, another nitride or nothing, it wrongly grew the conductor in 11 (4 with that crowding), and nothing in 14. With O₂ or O₃ as the only co-reactant, all 12 processes of Co, Cu, Ni and W really gave oxides, but it gave the metal in 7. It was off by a mean 122 K (23% of the absolute temperature; +89 K with its sign) in 11 lowest reported temperatures of growth, most of all on the nitrides, against 79 K for guessing their median. In 11 temperatures of decomposition, many only bounds and none on Cu or Ni, it was off by 264 K (51%; +264 K), or 135 K (26%; +84 K) with graphite, against 66 K. Those figures count as 650 °C the 2 that didn't grow below that, and the 7 that didn't decompose (1 with graphite)."], "members": [{"member": "Rh(100)", "note": "No temperature can be given in RPBE. The precursor's carbon has no sink in the model's main runs, so any that stays shuts the face, and limits the growth by assumption. A lack of deposition by the precursor alone, or a window's upper end, is therefore no sign that it's stable. In the other limit, if its carbon can also become graphite with no barrier, which may be too easy, the precursor alone first goes on depositing at 175 °C in rev-vdW-DF2. Only bare C atoms and chains become graphite, so any other fragments can jam the face, and delay that by over 100 K.", "rev-vdW-DF2": 448.0, "r²SCAN+rVV10": 473.0, "optB88-vdW": 423.0}, {"member": "Rh(111)", "note": "No temperature can be given in RPBE. The precursor's carbon has no sink in the model's main runs, so any that stays shuts the face, and limits the growth by assumption. A lack of deposition by the precursor alone, or a window's upper end, is therefore no sign that it's stable. In the other limit, if its carbon can also become graphite with no barrier, which may be too easy, the precursor alone first goes on depositing at 150 °C in rev-vdW-DF2. Only bare C atoms and chains become graphite, so any other fragments can jam the face, and delay that by over 100 K.", "rev-vdW-DF2": 423.0, "r²SCAN+rVV10": 448.0, "optB88-vdW": 423.0}, {"member": "Rh(211)", "note": "No temperature can be given in RPBE. In the model all sites are alike, and each fragment and top has the best place that was found, so on this face every site can act as the step's edge, and the terraces have no paths of their own. The precursor's carbon has no sink in the model's main runs, so any that stays shuts the face, and limits the growth by assumption. A lack of deposition by the precursor alone, or a window's upper end, is therefore no sign that it's stable. In the other limit, if its carbon can also become graphite with no barrier, which may be too easy, the precursor alone first goes on depositing at 150 °C in rev-vdW-DF2. Only bare C atoms and chains become graphite, so any other fragments can jam the face, and delay that by over 100 K.", "rev-vdW-DF2": 423.0, "r²SCAN+rVV10": 448.0, "optB88-vdW": 423.0}], "agreement": {"margin": 25.0, "all methods": {"on_each_member's_sign": {"agree": 3, "disagree": 0}, "on_each_pair's_order": {"agree": 0, "disagree": 0, "too_close_to_tell": 3}}, "r²SCAN+rVV10 against rev-vdW-DF2": {"on_each_member's_sign": {"agree": 3, "disagree": 0}, "on_each_pair's_order": {"agree": 0, "disagree": 0, "too_close_to_tell": 3}, "mean_difference": 25.0, "mean_absolute_difference_as_percent_of_the_mean_size": 5.8, "mean_absolute_difference_in_changes_between_members_as_percent_of_their_mean_size": null}, "optB88-vdW against rev-vdW-DF2": {"on_each_member's_sign": {"agree": 3, "disagree": 0}, "on_each_pair's_order": {"agree": 0, "disagree": 0, "too_close_to_tell": 3}, "mean_difference": -8.33, "mean_absolute_difference_as_percent_of_the_mean_size": 1.9, "mean_absolute_difference_in_changes_between_members_as_percent_of_their_mean_size": null}}}, {"quantity": "the width of the film's window of self-limited growth up to 400 °C, in K (25 for each temperature in it)", "methods_and_checks": ["Our own mean-field simulations of thermal ALD on one face of the film, every 25 °C from 50 to 650 °C, with rate constants from plane-wave DFT: rev-vdW-DF2's structures and vibrations, and each functional's single points. Doses are 10 Pa of the precursor for 2 s and 100 Pa of each co-reactant for 10 s. optB88-vdW is close kin to rev-vdW-DF2, and RPBE has no dispersion, which can give a molecule a false barrier to landing. The model has only the film's own surface and buries free carbon only where a quantity says so, so it can miss the decomposition that ends a real window. It assumes that by-products never return, so that an uphill cycle can run, that a dose of Si or B limits itself, and that just one layer of a compound film can react in a cycle, and mixes freely. It also assumes that H and a co-reactant's own species don't crowd the precursor's, though in DFT's layers they do. Many windows rest on that, so a note gives rev-vdW-DF2's value with shared crowding where it differs. Each cycle has its own list of steps, whose choice can change a carbon-bearing precursor's growth hundreds of times, and decide whether there is any. A full layer can jam, since a step's products need their whole size in it, which can give a false lack of growth. Growth can be very sensitive to those sizes: making one residue 7% smaller cut one cycle's a hundredfold, and giving fragments that differ only in H their own sizes, in place of one, moved some onsets by over 200 K, in several functionals alike. Growth counts as the film's where it's near its composition, the precursor doesn't go on depositing with its residues, and no one foreign solid stays favoured, with over one atom a nm² of its foreign elements on the face, through all the doses (in unlimited growth, the precursor's) of the last cycle, or of most of the last ones where they swing. One usually is after some dose, so a real film may be impure. Growth doesn't count as self-limited where a longer dose of the precursor, or of a co-reactant with Al or Zn, was found to raise the deposit steeply, to several layers. All four functionals put every checked deposition from a halide, a carbonyl or RuO4 too far uphill, by about half of its enthalpy's mean size, so a lack of growth, or etching, may be false even where they agree. This model missed our pass mark against published processes (70% of each outcome right, and temperatures within 50 K, better than guessing their median and 75% in order). So did an earlier version, whose cases guided its changes. It ran at its own doses, on flat faces, and is fitted to no case, but wasn't built blind to any. Growth counted, self-limited or not, at any temperature that the paper tried, unless one foreign solid stayed favoured. The figures are rev-vdW-DF2's. Its new cases are too few for a pass. Of 6 processes that grew the metal, it grew it in 3, but all of those are just old cases with one more dose. In 6 that grew an oxide or a nitride, it grew no metal, but nothing else either. For 7 precursors, its temperatures of decomposition were a mean 219 K from the published ones (42% of the absolute temperature; +162 K with its sign), or 120 K (23%; +40 K) if their carbon can become graphite, against 85 K for guessing their median. Many of the published ones are only upper bounds, and one is disputed. On the old cases, which are no test of the changes, it grew the metal in 19 of the 24 that did (RPBE in 4, and rev-vdW-DF2 in 2 if every adsorbate crowds every other), and wrongly in 3 of the 11 that didn't. It was off by 78 K (16%; +58 K) in 18 lowest reported temperatures of growth, against 47 K for guessing, and by 267 K (50%; +255 K) in 8 of decomposition, or 126 K (24%; +37 K) with graphite, against 86 K. Temperatures outside 50 to 650 °C count as those ends, and without graphite 9 of the 15 precursors didn't decompose below 650 °C. Most of the processes that grew the metal burn the ligands of Ru, Rh or Ir, and none confirms the model's growth from a chloride, or of a silicide or an aluminide. The model also missed our pass mark on published processes for Co, Cu, Ni, Pt, W and four nitrides, with no silicide or aluminide among them. They were listed beforehand, but the model was then changed after runs on closely related cycles, and a few weren't calculated. In rev-vdW-DF2 it grew the metal in 13 of 15 that did (7 if every adsorbate crowds every other, and 4 in RPBE), though two of those were only a Cu precursor's own decomposition. The count stayed at 13 until more of nitrogen's steps were added, which made it 14, but that came after these results had been seen, so the gain is no test. It grew the metal in just 2 of 12 more that had been set aside as poorer tests. It grew a conducting nitride in 2 of 10 that did, and only from 450 °C. Of 28 that gave an oxide, another nitride or nothing, it wrongly grew the conductor in 11 (4 with that crowding), and nothing in 14. With O₂ or O₃ as the only co-reactant, all 12 processes of Co, Cu, Ni and W really gave oxides, but it gave the metal in 7. It was off by a mean 122 K (23% of the absolute temperature; +89 K with its sign) in 11 lowest reported temperatures of growth, most of all on the nitrides, against 79 K for guessing their median. In 11 temperatures of decomposition, many only bounds and none on Cu or Ni, it was off by 264 K (51%; +264 K), or 135 K (26%; +84 K) with graphite, against 66 K. Those figures count as 650 °C the 2 that didn't grow below that, and the 7 that didn't decompose (1 with graphite)."], "members": [{"member": "Rh(100)", "note": "With shared crowding, 0 K. The precursor's own deposition leaves 0 K of rev-vdW-DF2's window if its carbon can also become graphite with no barrier. At 400 °C rev-vdW-DF2 favours solid C after Rh(C2H4)2(acac), by 0.66 eV an atom. The model keeps such atoms on top, for another dose to remove, so a real film may be less pure, or that solid. The precursor's carbon has no sink in the model's main runs, so any that stays shuts the face, and limits the growth by assumption. A lack of deposition by the precursor alone, or a window's upper end, is therefore no sign that it's stable. In the other limit, if its carbon can also become graphite with no barrier, which may be too easy, the precursor alone first goes on depositing at 175 °C in rev-vdW-DF2. Only bare C atoms and chains become graphite, so any other fragments can jam the face, and delay that by over 100 K.", "rev-vdW-DF2": 50.0, "r²SCAN+rVV10": 0.0, "optB88-vdW": 0.0, "RPBE": 0.0}, {"member": "Rh(111)", "note": "With shared crowding, 100 K. The precursor's own deposition leaves 0 K of rev-vdW-DF2's window if its carbon can also become graphite with no barrier. At 325 °C rev-vdW-DF2 favours solid C after Rh(C2H4)2(acac), by 1.04 eV an atom. The model keeps such atoms on top, for another dose to remove, so a real film may be less pure, or that solid. The precursor's carbon has no sink in the model's main runs, so any that stays shuts the face, and limits the growth by assumption. A lack of deposition by the precursor alone, or a window's upper end, is therefore no sign that it's stable. In the other limit, if its carbon can also become graphite with no barrier, which may be too easy, the precursor alone first goes on depositing at 150 °C in rev-vdW-DF2. Only bare C atoms and chains become graphite, so any other fragments can jam the face, and delay that by over 100 K.", "rev-vdW-DF2": 200.0, "r²SCAN+rVV10": 150.0, "optB88-vdW": 200.0, "RPBE": 0.0}, {"member": "Rh(211)", "note": "With shared crowding, 50 K. The precursor's own deposition leaves 0 K of rev-vdW-DF2's window if its carbon can also become graphite with no barrier. At 350 °C rev-vdW-DF2 favours solid C after Rh(C2H4)2(acac), by 0.83 eV an atom. The model keeps such atoms on top, for another dose to remove, so a real film may be less pure, or that solid. In the model all sites are alike, and each fragment and top has the best place that was found, so on this face every site can act as the step's edge, and the terraces have no paths of their own. The precursor's carbon has no sink in the model's main runs, so any that stays shuts the face, and limits the growth by assumption. A lack of deposition by the precursor alone, or a window's upper end, is therefore no sign that it's stable. In the other limit, if its carbon can also become graphite with no barrier, which may be too easy, the precursor alone first goes on depositing at 150 °C in rev-vdW-DF2. Only bare C atoms and chains become graphite, so any other fragments can jam the face, and delay that by over 100 K.", "rev-vdW-DF2": 150.0, "r²SCAN+rVV10": 150.0, "optB88-vdW": 150.0, "RPBE": 0.0}], "agreement": {"margin": 25.0, "all methods but RPBE": {"on_each_member's_sign": {"agree": 2, "disagree": 0, "too_close_to_tell": 1}, "on_each_pair's_order": {"agree": 2, "disagree": 0, "too_close_to_tell": 1}}, "all methods": {"on_each_member's_sign": {"agree": 0, "disagree": 0, "too_close_to_tell": 3}, "on_each_pair's_order": {"agree": 0, "disagree": 0, "too_close_to_tell": 3}}, "r²SCAN+rVV10 against rev-vdW-DF2": {"on_each_member's_sign": {"agree": 2, "disagree": 0, "too_close_to_tell": 1}, "on_each_pair's_order": {"agree": 2, "disagree": 0, "too_close_to_tell": 1}, "mean_difference": -33.3, "mean_absolute_difference_as_percent_of_the_mean_size": 25.0, "mean_absolute_difference_in_changes_between_members_as_percent_of_their_mean_size": 33.3}, "optB88-vdW against rev-vdW-DF2": {"on_each_member's_sign": {"agree": 2, "disagree": 0, "too_close_to_tell": 1}, "on_each_pair's_order": {"agree": 3, "disagree": 0}, "mean_difference": -16.7, "mean_absolute_difference_as_percent_of_the_mean_size": 12.5, "mean_absolute_difference_in_changes_between_members_as_percent_of_their_mean_size": 33.3}, "RPBE against rev-vdW-DF2": {"on_each_member's_sign": {"agree": 0, "disagree": 0, "too_close_to_tell": 3}, "on_each_pair's_order": {"agree": 0, "disagree": 0, "too_close_to_tell": 3}, "mean_difference": -133.0, "mean_absolute_difference_as_percent_of_the_mean_size": 100.0, "mean_absolute_difference_in_changes_between_members_as_percent_of_their_mean_size": 100.0}}}]}